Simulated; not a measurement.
{"material": "Pm-3m ZrRh₃(111) on R-3 La₄Ti₃O₁₂(0001)", "family": "metals on semiconductors and insulators", "design": {"substrate": "La4Ti3O12", "film": "ZrRh3", "fit": 1}, "method": "One abrupt interface between two stoichiometric slabs in vacuum, at 0 K, with the film strained to the substrate. Each crystal was relaxed beforehand in r²SCAN+rVV10 in VASP. The learned potential PET-MAD ranked its faces and endings, and with D3 chose the arrangement, and but for a ferromagnet set the film's thinning and inner displacements and each slab's far face, which DFT holds as they are. r²SCAN+rVV10 in our DFT code (PAW, 480 eV, dipole correction) relaxed up to 6 Å on each side of the interface, and the same atoms of each slab alone, for up to three pairs of endings. The values are those of the pair with the highest work of separation less what its two cuts cost in the potential. Band edges are those of the unstrained bulk crystals in HSE06, plus any spin–orbit shift from r²SCAN in VASP, lined up by the atoms' potentials in each slab's middle, and followed to the interface along any field there.", "check_against_measurements": {"summary": "The barriers were compared with published measurements on 249 pairs, whatever face was measured and with a pair's two barriers related by its measured gap, and were 0.45 eV off for electrons and 0.53 for holes (root mean square), with the largest misses on wide gaps. Their differences between two substrates under one metal beat predicting none, though for electrons only narrowly without the gaps of over 5 eV, but those between two metals on one substrate didn't: they were 0.44 eV off against 0.38, though 70% of those measured at 0.2 eV or more had the right sign. The works were compared with those of 62 pairs, mostly from liquid drops on ceramics or glass and then raised by 28% (the median by which the solid metals' calculated surface energies exceed their liquids' measured surface tensions), and were 0.76 J/m² too high on average, most of all on nitrides, SiC and diamond, and their differences were worse than predicting none (1.04 against 0.54 J/m²). The dipole is unchecked. Where two metals' barriers were calculated to differ by 0.65 eV or more, the measured difference was typically a third of that, so a ranking of metals is the calculation's, and may not hold in real contacts. The 25 electron barriers that were calculated at 0.6 eV or less, with 1.5 eV or more for holes, were 0.5 eV too low on average. About a fifth of the library was added after this comparison: most of its magnets, ordered alloys and semimetals, every crystal of over 24 atoms, and those with Pr, Nd or a noble gas. Eleven electron barriers with those metals, seven of them Cr's, were then 0.77 eV off, or 0.43 without Cr on BN, which was 2.2 eV too low. Three more were stopped unfinished.", "properties": {"electron barrier": {"bar": "missed, with an error in a change of substrate of 0.63 eV, against a bar of 0.40 and 1.31 for predicting no change", "least_change_taken_as_resolved": "0.65 eV"}, "hole barrier": {"bar": "missed, with an error in a change of substrate of 0.80 eV, against a bar of 0.40 and 1.71 for predicting no change", "least_change_taken_as_resolved": "0.8 eV"}}, "failed": {"a barrier's change between two metals on one substrate": "an error of 0.44 eV, against a bar of 0.40 and 0.38 for predicting no change", "work of separation": "an error in a change of 1.04 J/m², against a bar of 0.45 and 0.54 for predicting no change"}}, "known_limit": "Against measurements of liquid metals on crystals with a gap, this method's works of separation did worse than predicting no change. They are those of ideal, clean faces, and can be many times the measured ones, above all on diamond, SiC and nitrides. Our DFT code often warns that a k-mesh, which is shifted off Γ, lacks the crystal's symmetry. For 107 bulk crystals with that warning, the HSE06 gaps were within 0.1 eV of VASP's. Its effect on the slabs is untested.", "warnings": ["Nothing tests whether the two crystals would react, or whether this interface could be grown. Other faces, endings or oxygen contents can give very different values."], "substrate": {"formula": "La4Ti3O12", "space_group": "R-3", "lattice_lengths_A": [5.55, 5.55, 26.082], "face": "(0001)", "cells_in_the_ending": 1, "outer_planes_before_relaxing": "La, O₃ at 0.3 Å, Ti at 1.1 Å, LaO₃ at 2.4 Å", "hse06_gap_eV": 4.5, "spin_orbit_coupling_included": true, "bare_ionisation_energy_eV": 6.14, "bare_electron_affinity_eV": 1.64}, "film": {"formula": "ZrRh3", "space_group": "Pm-3m", "lattice_lengths_A": [3.922, 3.922, 3.922], "face": "(111)", "cells_in_the_ending": 1, "outer_planes_before_relaxing": "ZrRh₃, ZrRh₃ at 2.3 Å", "bare_work_function_eV": 4.52}, "fit": "1 cell of ZrRh₃(111) on 1 of La₄Ti₃O₁₂(0001), with [1-10] along [1-210], in 26.7 Å² and 81 atoms; the film is strained by +0.1% and +0.1% in the plane and +0.1% along its normal", "values": {"electron_barrier_eV": 0.6, "hole_barrier_eV": 3.89, "work_of_separation_J_per_m2": 1.95, "shortest_distance_across_A": 2.17, "interface_dipole_eV": 2.28}, "standard_errors": {}, "definitions": {"electron_barrier_eV": "The substrate's conduction edge less the Fermi level.", "hole_barrier_eV": "The Fermi level less the substrate's valence edge.", "work_of_separation_J_per_m2": "The energy to part the interface into two relaxed slabs, with the film still strained.", "shortest_distance_across_A": "The shortest distance between an atom of the substrate and one of the film.", "interface_dipole_eV": "How far joining raises the film's levels against the substrate's, from where a common vacuum level puts them."}, "search": ["the learned potential PET-MAD, with D3's dispersion, relaxed 32 placings, and has a work of separation of 2.15 J/m² for this one", "La₄Ti₃O₁₂ ends, before relaxing and in one cell of its face, in La, O₃ at 0.3 Å, Ti at 1.1 Å, LaO₃ at 2.4 Å", "ZrRh₃ ends, before relaxing and in one cell of its face, in ZrRh₃, ZrRh₃ at 2.3 Å"], "other_endings": [], "bonding": "shortest distance across 2.17 Å (Zr–O, the film's atom first); contacts within 1.17 times their covalent radii and 0.7 Å of both atoms' shortest: Zr–O 3.7 per nm² at 2.17 Å, Rh–O 7.5 per nm² at 2.32–2.33 Å, Rh–La 3.7 per nm² at 2.47 Å", "structure": {"cell_A": [[5.55, 0.0, 0.0], [-2.775, 4.806, 0.0], [0.0, 0.0, 50.4]], "symbols": "La O O O Ti La O O O Ti O O O La Ti O O O La La O O O Ti La O O O Ti O O O La Ti O O O La La O O O Ti La O O O Ti O O O La Ti O O O La Zr Rh Rh Rh Zr Rh Rh Rh Zr Rh Rh Rh Zr Rh Rh Rh Zr Rh Rh Rh Zr Rh Rh Rh", "substrate_atoms": 57, "positions_from_the_learned_potential_A": [[-0.0, 3.21, 6.51], [3.93, 0.42, 6.54], [1.17, 1.2, 6.54], [3.22, 3.19, 6.54], [2.77, 1.6, 7.32], [5.55, 0.0, 8.45], [1.53, 2.73, 8.66], [-1.19, 2.11, 8.66], [-0.36, 4.77, 8.65], [0.0, 3.2, 9.79], [-1.54, 3.71, 10.85], [1.22, 4.29, 10.84], [0.34, 1.61, 10.85], [2.77, 1.6, 10.95], [2.77, 4.81, 12.13], [4.31, 1.14, 12.94], [1.6, 0.5, 12.94], [2.41, 3.17, 12.94], [0.0, 3.2, 13.25], [2.77, 1.6, 14.95], [-1.54, 3.67, 15.25], [1.17, 4.3, 15.25], [0.37, 1.64, 15.25], [0.0, 0.0, 16.06], [-0.0, 3.2, 17.25], [4.32, 1.08, 17.36], [1.55, 0.52, 17.36], [2.45, 3.2, 17.36], [2.77, 1.6, 18.44], [1.23, 2.12, 19.52], [4.0, 2.68, 19.52], [3.1, 0.0, 19.52], [0.0, 0.0, 19.64], [-0.0, 3.2, 20.82], [-1.24, 4.34, 21.64], [1.6, 3.71, 21.64], [-0.37, 1.57, 21.64], [2.77, 1.6, 21.94], [-2.77, 4.81, 23.64], [1.24, 2.07, 23.94], [3.95, 2.7, 23.94], [3.14, 0.04, 23.94], [0.0, 3.2, 24.76], [2.77, 1.6, 25.91], [-1.24, 4.27, 26.06], [1.53, 3.73, 26.09], [-0.32, 1.59, 26.05], [0.0, 0.0, 27.09], [4.06, 0.56, 28.26], [1.26, 1.08, 28.2], [3.1, 3.24, 28.26], [-0.0, 3.21, 28.4], [2.74, 1.59, 29.54], [1.48, 2.61, 30.38], [4.26, 2.19, 30.48], [-0.29, 4.78, 30.36], [5.53, 0.0, 30.34], [1.43, 4.01, 43.86], [2.81, 1.61, 43.89], [0.05, 1.61, 43.89], [-1.35, 4.02, 43.89], [1.42, 0.81, 41.68], [0.04, 3.22, 41.69], [2.81, 3.21, 41.69], [4.2, 0.8, 41.69], [-1.35, 2.41, 39.43], [0.04, 0.01, 39.43], [2.81, 0.01, 39.43], [1.43, 2.41, 39.43], [1.41, 4.0, 37.18], [2.81, 1.61, 37.18], [0.04, 1.61, 37.17], [-1.35, 4.01, 37.17], [1.45, 0.83, 34.91], [0.04, 3.21, 34.88], [2.81, 3.19, 34.94], [4.18, 0.81, 34.94], [-1.34, 2.38, 32.63], [-2.74, 4.8, 32.83], [0.03, 4.8, 32.63], [1.43, 2.46, 32.64]], "relaxed_positions_A": [[0.0, 3.21, 6.51], [3.93, 0.42, 6.54], [1.17, 1.2, 6.54], [3.22, 3.19, 6.54], [2.77, 1.6, 7.32], [5.55, 0.0, 8.45], [1.53, 2.73, 8.66], [-1.19, 2.11, 8.66], [-0.36, 4.77, 8.65], [0.0, 3.2, 9.79], [-1.54, 3.71, 10.85], [1.22, 4.29, 10.84], [0.34, 1.61, 10.85], [2.77, 1.6, 10.95], [2.77, 4.81, 12.13], [4.31, 1.14, 12.94], [1.6, 0.5, 12.94], [2.41, 3.17, 12.94], [0.0, 3.2, 13.25], [2.77, 1.6, 14.95], [-1.54, 3.67, 15.25], [1.17, 4.3, 15.25], [0.37, 1.64, 15.25], [0.0, 0.0, 16.06], [0.0, 3.2, 17.25], [4.32, 1.08, 17.36], [1.55, 0.52, 17.36], [2.45, 3.2, 17.36], [2.77, 1.6, 18.44], [1.23, 2.12, 19.52], [4.0, 2.68, 19.52], [3.1, 0.0, 19.52], [0.0, 0.0, 19.64], [0.0, 3.2, 20.82], [-1.24, 4.34, 21.64], [1.6, 3.71, 21.64], [-0.37, 1.57, 21.64], [2.77, 1.6, 21.94], [-2.77, 4.81, 23.64], [1.24, 2.07, 23.94], [3.95, 2.7, 23.94], [3.14, 0.04, 23.94], [0.0, 3.2, 24.76], [2.77, 1.6, 25.95], [-1.25, 4.27, 26.04], [1.52, 3.72, 26.08], [-0.33, 1.58, 26.04], [-0.0, -0.0, 27.1], [4.04, 0.56, 28.24], [1.25, 1.07, 28.18], [3.1, 3.22, 28.24], [-0.01, 3.2, 28.4], [2.73, 1.58, 29.54], [1.46, 2.61, 30.36], [4.23, 2.19, 30.51], [-0.3, 4.78, 30.35], [5.51, -0.02, 30.4], [1.44, 4.03, 43.9], [2.81, 1.62, 43.93], [0.06, 1.62, 43.93], [-1.34, 4.04, 43.92], [1.43, 0.83, 41.72], [0.05, 3.23, 41.73], [2.81, 3.23, 41.73], [4.21, 0.82, 41.73], [-1.34, 2.43, 39.47], [0.04, 0.02, 39.47], [2.82, 0.02, 39.47], [1.43, 2.43, 39.47], [1.42, 4.01, 37.21], [2.82, 1.62, 37.22], [0.05, 1.61, 37.2], [-1.34, 4.02, 37.2], [1.49, 0.85, 34.98], [0.04, 3.22, 34.91], [2.84, 3.2, 34.96], [4.2, 0.83, 34.95], [-1.33, 2.39, 32.67], [-2.69, 4.83, 32.86], [0.04, 4.8, 32.66], [1.43, 2.47, 32.67]], "largest_force_eV_per_A": 0.022}, "run_times": ["structure search with the learned potential PET-MAD and D3 (81 atoms): 177 s on 16 vCPUs (AMD EPYC).", "r²SCAN+rVV10 potentials and edges of a bulk crystal in our DFT code (19 atoms): 8 s on 16 vCPUs (AMD EPYC).", "HSE06 band edges of a bulk crystal in our DFT code (19 atoms): 15 s on 60 vCPUs (AMD EPYC).", "r²SCAN+rVV10 relaxation of a slab in our DFT code, 3 runs (24 to 81 atoms): 26 to 172 s each on 16 vCPUs (AMD EPYC).", "r²SCAN+rVV10 single point of a slab in our DFT code, 3 runs (24 to 81 atoms): 33 to 216 s each on 16 vCPUs (AMD EPYC, Intel Xeon)."]}